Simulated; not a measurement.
{"formula": "Pd3Sb2Se2", "space_group": "C2/m", "property": "orbital make-up of the electronic states", "method": {"name": "r²SCAN, with Löwdin's projections of the states", "program": "our DFT code", "known_error": "In our tests on 61 crystals, our DFT code and VASP agreed within 0.05 eV on a centre and 1 point on a share nine times in ten, but another choice of orbitals often changes a share by 10 to 60% of itself, and typically moves a centre by 0.1 eV, or by 0.3 for an early metal's d and 0.7 for a metal's p."}, "notes": ["Our DFT code projects the states on free atoms' orbitals, made orthogonal by Löwdin's method, and our own script averages over energy, so counts and shares are approximate.", "A shell's centre is the mean energy of the middle 80% of its filled states, over all its element's atoms, and its marks are the means around their 10% and 90% points. Its count includes its share of the bonds, so a formally empty shell has one too.", "Energies are from the Fermi level, and states are counted down to −12 eV, or −17 for Sb 5s, Sb 5p and Se 4p. A shell may have gaps between its marks, so its centre is a mean and needn't be a level. Weight in a distant band can pull a mark far out, and the centre too.", "Densities of states are of both spins, and are converged to about 5%, except beside narrow peaks and in dips. Those at the Fermi level are averaged over about 0.1 eV, so beside a steep edge they take in its tail.", "The rest of the states lies in shells that aren't named, such as most elements' outer s, or in no orbital, as between the atoms. Most metals' empty p shells aren't projected on, so their neighbours' counts and shares take in part of that weight.", "These states are calculated without spin–orbit coupling, which would split Sb 5p and Se 4p."], "values": {"filled_shells": {"Pd 4d": {"electrons_per_atom": 9.1, "centre_eV": -3.57, "lower_mark_eV": -5.3, "upper_mark_eV": -1.7}, "Sb 5s": {"electrons_per_atom": 1.8, "centre_eV": -9.34, "lower_mark_eV": -11.0, "upper_mark_eV": -2.4}, "Sb 5p": {"electrons_per_atom": 3.0, "centre_eV": -3.62, "lower_mark_eV": -6.0, "upper_mark_eV": -0.8}, "Se 4p": {"electrons_per_atom": 4.4, "centre_eV": -3.41, "lower_mark_eV": -5.9, "upper_mark_eV": -1.0}}, "states_at_the_fermi_level_per_eV_per_atom": 0.28, "mean_states_per_eV_per_atom_in_ranges_from_the_fermi_level": {"−1.5 to 0 eV": 0.55, "−0.3 to 0 eV": 0.27, "0 to 0.3 eV": 0.3, "0 to 1.5 eV": 0.45}, "shares_at_the_fermi_level_percent": {"Sb 5p": 37, "Pd 4d": 27, "Se 4p": 25, "Sb 5s": 4, "the rest": 6}, "states_at_the_fermi_level_per_eV_per_atom_of_its_element": {"Pd 4d": 0.18, "Sb 5s": 0.035, "Sb 5p": 0.36, "Se 4p": 0.25}}, "structure": {"cell": {"a": 11.72, "b": 8.373, "c": 8.308, "beta": 133.28}, "sites": [["Pd", "4e", 0.25, 0.25, 0], ["Pd", "4g", 0, 0.2005, 0], ["Pd", "4i", 0.464, 0, 0.6746], ["Sb", "4i", 0.2517, 0, 0.23], ["Sb", "4i", 0.3179, 0, 0.8407], ["Se", "8j", 0.0324, 0.2044, 0.3274]], "relaxed_in": "r²SCAN", "starting_structure": "a guess, made by putting other elements into another crystal's structure, and relaxing or resizing it with learned potentials"}, "ground_state": {"method": "r²SCAN", "program": "our DFT code", "energy_above_hull_meV_per_atom": 80, "magnetic_order": "none"}, "notes_on_the_results": {"notes": ["Within 1.5 eV of the Fermi level the density of states, per eV and atom and averaged over about 0.1 eV, is highest (0.99) at −1.25 eV. Within 1.5 eV of the Fermi level it is lowest (0.25) at −0.30 eV."]}, "run_times": {"this_property": ["Our DFT code, r²SCAN single point with density of states (14 atoms, 6×6×6 k-mesh, 11×11×11 k-mesh for the density of states): 1.8 min on 16 vCPUs (Intel Xeon)."]}}